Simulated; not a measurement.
{"series": "Ordered monolayers: R–COOH → RCOO* + ½ H₂; bare Co(0001); 3.81 molecules per nm²", "what_changes": "the tail", "about": "These values are gathered from the members' own records, and the series may have further members that aren't given here. A pair of members is compared in the methods that have both. The methods disagree on it if two put it in opposite orders, each by more than any stated margin, and it's otherwise too close to tell if one is within that margin. Signs are counted likewise. A percentage is null where the mean size is within the margin. Agreement between methods doesn't show that they're right.", "quantities": [{"quantity": "the energy of the equation, per molecule, in eV", "methods_and_checks": ["Plane-wave PAW DFT in VASP 6.6.1, at 0 K with no vibrations. rev-vdW-DF2 relaxed the structures, and r²SCAN+rVV10, optB88-vdW and BEEF-vdW are single points on those. These calculations missed our marks against measured monolayers, as their changes of work function are off by 69 to 87%, mostly too negative, and their energies are unchecked. A second, harder search of 55 random layers found a packing over 0.1 eV lower for 3 of them, by up to 0.3 eV (16%). It moved their changes of work function, which depend strongly on the packing, by about 0.14 eV (12%) on average, and by up to 1.6 eV."], "members": [{"member": "R = ethyl", "rev-vdW-DF2": -1.13, "r²SCAN+rVV10": -1.19, "optB88-vdW": -1.28, "BEEF-vdW": -0.8}, {"member": "R = butyl", "rev-vdW-DF2": -1.3, "r²SCAN+rVV10": -1.37, "optB88-vdW": -1.52, "BEEF-vdW": -0.97}, {"member": "R = 1H,1H,2H,2H-perfluorohexyl", "r²SCAN+rVV10": -1.59, "optB88-vdW": -1.78, "BEEF-vdW": -1.18}, {"member": "R = pentafluorophenyl", "rev-vdW-DF2": -1.52, "r²SCAN+rVV10": -1.67, "optB88-vdW": -1.8, "BEEF-vdW": -1.2}, {"member": "R = phenyl", "note": "This layer is overcrowded: in rev-vdW-DF2 that of 3.17 per nm², at -1.72 eV a molecule, is lower even per area. A ring has leant over, and binds the metal through its own carbons, so its values are unlike an upright layer's, which in BEEF-vdW is often the lower.", "rev-vdW-DF2": -1.39, "r²SCAN+rVV10": -1.31, "BEEF-vdW": -0.36}, {"member": "R = benzyl", "note": "A ring has leant over, and binds the metal through its own carbons, so its values are unlike an upright layer's, which in BEEF-vdW is often the lower.", "rev-vdW-DF2": -1.68, "r²SCAN+rVV10": -1.77, "optB88-vdW": -1.72, "BEEF-vdW": -0.52}, {"member": "R = octyl", "rev-vdW-DF2": -1.64, "r²SCAN+rVV10": -1.7, "optB88-vdW": -2.0, "BEEF-vdW": -1.29}, {"member": "R = 1H,1H,2H,2H-perfluorodecyl", "note": "r²SCAN+rVV10 gave no energy, since one of its runs didn't converge, lost its magnetism or stopped.", "rev-vdW-DF2": -1.64, "optB88-vdW": -2.26, "BEEF-vdW": -1.53}, {"member": "R = 11-aminoundecyl", "rev-vdW-DF2": -1.99, "r²SCAN+rVV10": -2.05, "optB88-vdW": -2.46, "BEEF-vdW": -1.6}, {"member": "R = 11-hydroxyundecyl", "rev-vdW-DF2": -1.92, "r²SCAN+rVV10": -1.99, "optB88-vdW": -2.39, "BEEF-vdW": -1.5}, {"member": "R = undec-10-enyl", "rev-vdW-DF2": -1.87, "r²SCAN+rVV10": -1.93, "optB88-vdW": -2.31, "BEEF-vdW": -1.52}, {"member": "R = undecyl", "rev-vdW-DF2": -1.87, "r²SCAN+rVV10": -1.94, "optB88-vdW": -2.32, "BEEF-vdW": -1.43}, {"member": "R = 12,12,12-trifluorododecyl", "rev-vdW-DF2": -1.93, "r²SCAN+rVV10": -2.04, "optB88-vdW": -2.45, "BEEF-vdW": -1.53}, {"member": "R = biphenyl-4-yl", "rev-vdW-DF2": -1.68, "r²SCAN+rVV10": -1.76, "optB88-vdW": -2.04, "BEEF-vdW": -1.35}, {"member": "R = dodecyl", "rev-vdW-DF2": -1.97, "r²SCAN+rVV10": -2.02, "optB88-vdW": -2.45, "BEEF-vdW": -1.61}, {"member": "R = octadecyl", "rev-vdW-DF2": -2.48, "r²SCAN+rVV10": -2.54, "optB88-vdW": -3.18, "BEEF-vdW": -2.03}]}, {"quantity": "the change of work function, in eV", "methods_and_checks": ["Plane-wave PAW DFT in VASP 6.6.1, at 0 K with no vibrations. rev-vdW-DF2 relaxed the structures, and r²SCAN+rVV10, optB88-vdW and BEEF-vdW are single points on those. These calculations missed our marks against measured monolayers, as their changes of work function are off by 69 to 87%, mostly too negative, and their energies are unchecked. A second, harder search of 55 random layers found a packing over 0.1 eV lower for 3 of them, by up to 0.3 eV (16%). It moved their changes of work function, which depend strongly on the packing, by about 0.14 eV (12%) on average, and by up to 1.6 eV."], "members": [{"member": "R = ethyl", "rev-vdW-DF2": -1.44, "r²SCAN+rVV10": -1.5, "optB88-vdW": -1.36, "BEEF-vdW": -1.26}, {"member": "R = butyl", "rev-vdW-DF2": -1.41, "r²SCAN+rVV10": -1.48, "optB88-vdW": -1.35, "BEEF-vdW": -1.24}, {"member": "R = 1H,1H,2H,2H-perfluorohexyl", "rev-vdW-DF2": 0.57, "r²SCAN+rVV10": 0.53, "optB88-vdW": 0.64, "BEEF-vdW": 0.77}, {"member": "R = pentafluorophenyl", "rev-vdW-DF2": 0.15, "r²SCAN+rVV10": 0.07, "optB88-vdW": 0.2, "BEEF-vdW": 0.35}, {"member": "R = phenyl", "note": "This layer is overcrowded: in rev-vdW-DF2 that of 3.17 per nm², at -1.72 eV a molecule, is lower even per area. A ring has leant over, and binds the metal through its own carbons, so its values are unlike an upright layer's, which in BEEF-vdW is often the lower.", "rev-vdW-DF2": -0.98, "r²SCAN+rVV10": -1.03, "BEEF-vdW": -0.79}, {"member": "R = benzyl", "note": "A ring has leant over, and binds the metal through its own carbons, so its values are unlike an upright layer's, which in BEEF-vdW is often the lower.", "rev-vdW-DF2": -1.09, "r²SCAN+rVV10": -1.21, "optB88-vdW": -1.03, "BEEF-vdW": -0.91}, {"member": "R = octyl", "rev-vdW-DF2": -1.41, "r²SCAN+rVV10": -1.48, "optB88-vdW": -1.35, "BEEF-vdW": -1.24}, {"member": "R = 1H,1H,2H,2H-perfluorodecyl", "note": "r²SCAN+rVV10 gave no energy, since one of its runs didn't converge, lost its magnetism or stopped.", "rev-vdW-DF2": 0.66, "optB88-vdW": 0.73, "BEEF-vdW": 0.87}, {"member": "R = 11-aminoundecyl", "rev-vdW-DF2": -1.94, "r²SCAN+rVV10": -2.01, "optB88-vdW": -1.89, "BEEF-vdW": -1.77}, {"member": "R = 11-hydroxyundecyl", "rev-vdW-DF2": -2.43, "r²SCAN+rVV10": -2.51, "optB88-vdW": -2.38, "BEEF-vdW": -2.25}, {"member": "R = undec-10-enyl", "rev-vdW-DF2": -1.11, "r²SCAN+rVV10": -1.18, "optB88-vdW": -1.07}, {"member": "R = undecyl", "rev-vdW-DF2": -1.31, "r²SCAN+rVV10": -1.38, "optB88-vdW": -1.25, "BEEF-vdW": -1.15}, {"member": "R = 12,12,12-trifluorododecyl", "rev-vdW-DF2": -0.56, "r²SCAN+rVV10": -0.65, "optB88-vdW": -0.51, "BEEF-vdW": -0.39}, {"member": "R = biphenyl-4-yl", "rev-vdW-DF2": -1.59, "r²SCAN+rVV10": -1.7, "optB88-vdW": -1.55, "BEEF-vdW": -1.42}, {"member": "R = dodecyl", "rev-vdW-DF2": -1.41, "r²SCAN+rVV10": -1.48, "optB88-vdW": -1.37, "BEEF-vdW": -1.25}, {"member": "R = octadecyl", "rev-vdW-DF2": -1.41, "r²SCAN+rVV10": -1.48, "optB88-vdW": -1.36, "BEEF-vdW": -1.25}]}]}